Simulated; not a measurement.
{"material": "I-42d CuBSe₂(103) on Pnnm RuP₂(001)", "family": "junctions of semiconductors and insulators", "design": {"substrate": "RuP2", "film": "CuBSe2", "fit": 1}, "method": "One abrupt interface between two stoichiometric slabs in vacuum, at 0 K, with the film strained to the substrate. Indices are on the axes of each space group's standard setting. Each crystal was relaxed beforehand in r²SCAN+rVV10 in VASP. The learned potential PET-MAD ranked its faces and endings, and with D3 chose the arrangement, and but for magnetic metals and some other magnets set the film's thinning and inner displacements and each slab's far face, which DFT holds as they are. r²SCAN+rVV10 in our DFT code (PAW, 480 eV, dipole correction) relaxed up to 6 Å on each side of the interface, and the same atoms of each slab alone, for up to three pairs of endings. The values are those of the pair with the highest work of separation less the cost of its two cuts, which is the potential's less what the bare slabs gain in DFT. Band edges are those of the unstrained bulk crystals in HSE06, plus any spin–orbit shift from r²SCAN in VASP, lined up by the atoms' potentials in each slab's middle, and followed to the interface along any field there.", "check_against_measurements": {"summary": "The valence offsets were compared with published measurements on 103 pairs, whatever face was measured, and the conduction offsets on 40, many of them derived from measured gaps. They were 0.91 and 0.93 eV off (root mean square). Half of the valence offsets were within 0.38 eV, but 19 missed by over 1 eV, and the worst by 3.9 eV. Sorted afterwards, those with a face that is said to be made neutral by a partly filled plane, or with a warning of a field, did no better than predicting no change, and those with a gap of over 6 eV were about 1.2 eV off. The work and the dipole are unchecked. About a fifth of the library was added after this comparison: most of its magnets, ordered alloys and semimetals, every crystal of over 24 atoms, and those with Pr, Nd or a noble gas.", "properties": {"valence offset": {"bar": "missed, with a mean error in a change of 0.92 eV, against a bar of 0.35 and 1.76 for predicting no change", "least_change_taken_as_resolved": "0.95 eV"}, "conduction offset": {"bar": "missed, with a mean error in a change of 0.70 eV, against a bar of 0.35 and 1.42 for predicting no change", "least_change_taken_as_resolved": "0.95 eV"}}}, "known_limit": "Our DFT code often warns that a k-mesh, which is shifted off Γ, lacks the crystal's symmetry. For 107 bulk crystals with that warning, the HSE06 gaps were within 0.1 eV of VASP's. Its effect on the slabs is untested.", "warnings": ["Nothing tests how far the two crystals would react in time, or whether this interface could be grown. Other faces, endings or oxygen contents can give very different values."], "caution": "Some of these results are doubtful; see the notes after them.", "substrate": {"formula": "RuP2", "space_group": "Pnnm", "lattice_lengths_A": [5.105, 5.891, 2.889], "face": "(001)", "cells_in_the_ending": 1, "outer_planes_before_relaxing": "RuP₂, RuP₂ at 1.4 Å, RuP₂ at 2.9 Å", "on_the_relaxed_bare_face": "each element's outermost atom lies at a depth of 0.0 Å for P and 0.0 Å for Ru", "hse06_gap_eV": 1.05, "r2scan_rvv10_gap_without_spin_orbit_coupling_eV": 0.61, "spin_orbit_coupling_included": true, "bare_ionisation_energy_eV": 5.5, "bare_electron_affinity_eV": 4.46}, "film": {"formula": "CuBSe2", "space_group": "I-42d", "lattice_lengths_A": [5.273, 5.273, 9.643], "face": "(103)", "cells_in_the_ending": 1, "outer_planes_before_relaxing": "Cu, Se at 0.3 Å, CuSe at 0.8 Å, B at 1.4 Å", "on_the_relaxed_bare_face": "each element's outermost atom lies at a depth of 0.0 Å for Se, 0.3 Å for Cu and 1.7 Å for B", "note": "The lattice lengths are the unstrained crystal's, and the bare levels the strained film's.", "hse06_gap_eV": 2.34, "r2scan_rvv10_gap_without_spin_orbit_coupling_eV": 1.66, "spin_orbit_coupling_included": true, "bare_ionisation_energy_eV": 5.48, "bare_electron_affinity_eV": 3.13}, "fit": "2 cells of CuBSe₂(103) on 3 of RuP₂(001), with [010] along [100], in 90.2 Å² and 256 atoms; the film is strained by −3.2% and −4.6% in the plane and +3.1% along its normal", "values": {"valence_offset_eV": -0.25, "conduction_offset_eV": 1.05, "work_of_separation_J_per_m2": 1.39, "shortest_distance_across_A": 2.19, "interface_dipole_eV": -0.28, "alignment": "straddling (type I), with the lower conduction edge in RuP₂ and the higher valence edge in RuP₂"}, "standard_errors": {}, "definitions": {"valence_offset_eV": "The film's valence edge less the substrate's.", "conduction_offset_eV": "The film's conduction edge less the substrate's.", "work_of_separation_J_per_m2": "The energy to part the interface into two relaxed slabs, with the film still strained.", "shortest_distance_across_A": "The shortest distance between an atom of the substrate and one of the film.", "interface_dipole_eV": "How far joining raises the film's levels against the substrate's, from where a common vacuum level puts them."}, "search": ["the learned potential PET-MAD, with D3's dispersion, relaxed 32 placings of 2 pairs of endings, and has a work of separation of 1.42 J/m² for this one", "RuP₂ ends, before relaxing and in one cell of its face, in RuP₂, RuP₂ at 1.4 Å, RuP₂ at 2.9 Å", "CuBSe₂ ends, before relaxing and in one cell of its face, in Cu, Se at 0.3 Å, CuSe at 0.8 Å, B at 1.4 Å"], "other_endings": ["in the same DFT with CuBSe₂ ending in Se, B at 0.5 Å, Se at 0.8 Å, B at 1.2 Å, which ranks 0.40 J/m² behind: valence offset −0.12 eV, conduction offset +1.18 eV, dipole +0.52 eV and work of separation 0.99 J/m², with a bare ionisation energy of 6.14 eV for CuBSe₂ and B–P nearest across (its joined cell's furthest atom, of Cu, moved 0.68 Å; less sure, for next to no gap in the joined cell and states deep in a bare slab's gap)"], "bonding": "shortest distance across 2.19 Å (Cu–P, the film's atom first); contacts within 1.17 times their covalent radii and 0.7 Å of both atoms' shortest: Cu–P 5.5 per nm² at 2.19–2.38 Å, Se–P 1.1 per nm² at 2.34 Å, Se–Ru 3.3 per nm² at 2.51–2.73 Å, Cu–Ru 3.3 per nm² at 2.56–2.64 Å", "structure": {"cell_A": [[5.105, 0.0, 0.0], [0.0, 17.674, 0.0], [0.0, 0.0, 56.0]], "symbols": "Ru P P Ru P P Ru P P Ru P P Ru P P Ru P P Ru P P Ru P P Ru P P Ru P P Ru P P Ru P P Ru P P Ru P P Ru P P Ru P P Ru P P Ru P P Ru P P Ru P P Ru P P Ru P P Ru P P Ru P P Ru P P Ru P P Ru P P Ru P P Ru P P Ru P P Ru P P Ru P P Ru P P Ru P P Ru P P Ru P P Ru P P Ru P P Ru P P Ru P P Ru P P Ru P P Ru P P Ru P P Ru P P Ru P P Ru P P Ru P P Se B Se B Se Cu Se Cu Se B Se B Se Cu Se Cu Se B Se B Se Cu Se Cu Se B Se B Se Cu Se Cu Se B Se B Se Cu Se Cu Se B Se B Se Cu Se Cu Se B Se B Se Cu Se Cu Se B Se B Se Cu Se Cu Se B Se B Se Cu Se Cu Se B Se B Se Cu Se Cu Se B Se B Se Cu Se Cu Se B Se B Se Cu Se Cu Se B Se B Se Cu Se Cu Se B Se B Se Cu Se Cu", "substrate_atoms": 144, "positions_from_the_learned_potential_A": [[2.55, 2.95, 6.67], [1.77, 5.13, 6.65], [3.33, 0.76, 6.66], [0.0, 17.67, 8.0], [4.28, 3.68, 7.94], [0.83, 2.2, 7.94], [2.55, 2.95, 9.42], [1.73, 5.14, 9.4], [3.37, 0.75, 9.4], [0.0, 0.0, 10.83], [4.28, 3.68, 10.84], [0.83, 2.21, 10.84], [2.55, 2.95, 12.27], [1.72, 5.15, 12.27], [3.38, 0.74, 12.27], [0.0, 0.0, 13.72], [4.28, 3.69, 13.72], [0.83, 2.2, 13.72], [2.55, 2.95, 15.16], [1.72, 5.15, 15.16], [3.38, 0.74, 15.16], [0.0, 0.0, 16.61], [4.28, 3.69, 16.61], [0.83, 2.2, 16.61], [2.55, 2.95, 18.05], [1.72, 5.15, 18.05], [3.38, 0.74, 18.05], [0.0, 0.0, 19.5], [4.28, 3.69, 19.5], [0.83, 2.2, 19.5], [2.55, 2.95, 20.94], [1.72, 5.15, 20.94], [3.38, 0.74, 20.94], [0.0, 0.0, 22.39], [4.28, 3.69, 22.39], [0.83, 2.2, 22.39], [2.56, 2.95, 23.85], [1.72, 5.15, 23.86], [3.39, 0.75, 23.84], [0.0, 0.0, 25.26], [4.28, 3.68, 25.31], [0.85, 2.21, 25.32], [2.58, 2.93, 26.74], [1.74, 5.15, 26.89], [3.43, 0.71, 26.82], [0.02, 17.57, 28.1], [4.32, 3.69, 28.25], [0.87, 2.12, 28.22], [2.55, 8.84, 6.67], [1.77, 11.02, 6.65], [3.33, 6.65, 6.66], [0.0, 5.89, 8.0], [4.28, 9.58, 7.94], [0.83, 8.09, 7.94], [2.55, 8.84, 9.42], [1.73, 11.04, 9.4], [3.37, 6.64, 9.4], [0.0, 5.89, 10.83], [4.28, 9.57, 10.84], [0.83, 8.1, 10.84], [2.55, 8.84, 12.27], [1.72, 11.04, 12.27], [3.38, 6.64, 12.27], [0.0, 5.89, 13.72], [4.28, 9.58, 13.72], [0.83, 8.09, 13.72], [2.55, 8.84, 15.16], [1.72, 11.04, 15.16], [3.38, 6.64, 15.16], [0.0, 5.89, 16.61], [4.28, 9.58, 16.61], [0.83, 8.09, 16.61], [2.55, 8.84, 18.05], [1.72, 11.04, 18.05], [3.38, 6.64, 18.05], [0.0, 5.89, 19.5], [4.28, 9.58, 19.5], [0.83, 8.09, 19.5], [2.55, 8.84, 20.94], [1.72, 11.04, 20.94], [3.38, 6.64, 20.94], [0.0, 5.89, 22.39], [4.28, 9.58, 22.39], [0.83, 8.09, 22.39], [2.55, 8.84, 23.82], [1.72, 11.04, 23.82], [3.39, 6.62, 23.86], [0.0, 5.89, 25.27], [4.28, 9.59, 25.24], [0.82, 8.1, 25.25], [2.55, 8.88, 26.68], [1.68, 11.08, 26.74], [3.41, 6.63, 26.75], [0.02, 5.99, 28.12], [4.28, 9.68, 28.12], [0.77, 8.12, 27.93], [2.55, 14.73, 6.67], [1.77, 16.91, 6.65], [3.33, 12.54, 6.66], [0.0, 11.78, 8.0], [4.28, 15.47, 7.94], [0.83, 13.99, 7.94], [2.55, 14.73, 9.42], [1.73, 16.93, 9.4], [3.37, 12.53, 9.4], [0.0, 11.78, 10.83], [4.28, 15.46, 10.84], [0.83, 13.99, 10.84], [2.55, 14.73, 12.27], [1.72, 16.93, 12.27], [3.38, 12.53, 12.27], [0.0, 11.78, 13.72], [4.28, 15.47, 13.72], [0.83, 13.98, 13.72], [2.55, 14.73, 15.16], [1.72, 16.93, 15.16], [3.38, 12.53, 15.16], [0.0, 11.78, 16.61], [4.28, 15.47, 16.61], [0.83, 13.98, 16.61], [2.55, 14.73, 18.05], [1.72, 16.93, 18.05], [3.38, 12.53, 18.05], [0.0, 11.78, 19.5], [4.28, 15.47, 19.5], [0.83, 13.98, 19.5], [2.55, 14.73, 20.94], [1.72, 16.93, 20.94], [3.38, 12.53, 20.94], [0.0, 11.78, 22.39], [4.28, 15.47, 22.39], [0.83, 13.98, 22.39], [2.54, 14.74, 23.79], [1.72, 16.95, 23.82], [3.37, 12.52, 23.81], [5.09, 11.78, 25.22], [4.27, 15.49, 25.21], [0.79, 13.99, 25.18], [2.54, 14.73, 26.58], [1.7, 16.93, 26.72], [3.39, 12.52, 26.72], [0.02, 11.86, 28.05], [4.21, 15.43, 28.04], [0.74, 14.01, 27.79], [3.7, 5.29, 49.35], [2.94, 6.58, 48.21], [3.52, 8.48, 48.51], [0.22, 1.08, 47.37], [1.28, 2.75, 47.46], [4.87, 4.64, 47.42], [1.49, 6.25, 46.83], [4.89, 7.88, 46.64], [3.72, 0.91, 46.26], [2.52, 2.56, 45.79], [3.64, 4.19, 45.45], [2.48, 5.84, 45.07], [3.78, 7.35, 44.61], [5.01, 0.4, 44.39], [1.5, 2.06, 44.03], [4.98, 3.66, 43.64], [1.23, 5.56, 43.48], [5.05, 7.06, 42.97], [1.03, 8.73, 42.62], [2.5, 1.57, 42.26], [3.78, 3.08, 41.75], [2.43, 4.96, 41.57], [4.04, 6.59, 41.2], [2.42, 8.22, 40.82], [1.23, 1.26, 40.65], [5.05, 2.76, 40.14], [1.03, 4.44, 39.79], [5.05, 6.11, 39.43], [1.23, 7.62, 38.92], [2.43, 0.67, 38.74], [4.04, 2.3, 38.37], [2.42, 3.92, 37.99], [3.78, 5.81, 37.82], [2.49, 7.3, 37.31], [1.03, 0.14, 36.95], [5.05, 1.82, 36.6], [1.23, 3.32, 36.09], [4.98, 5.21, 35.91], [1.49, 6.84, 35.54], [4.98, 8.46, 35.16], [3.78, 1.53, 34.98], [2.5, 3.06, 34.51], [3.61, 4.72, 34.09], [2.48, 6.39, 33.76], [3.69, 7.99, 33.3], [5.01, 0.9, 33.1], [1.46, 2.59, 32.78], [4.88, 4.13, 32.17], [1.14, 6.06, 32.19], [4.93, 7.51, 31.74], [3.74, 0.5, 31.21], [2.45, 2.04, 31.08], [3.38, 3.67, 30.41], [1.86, 5.5, 29.93], [3.89, 6.92, 30.09], [2.55, 8.71, 29.27], [1.15, 14.12, 49.35], [0.39, 15.41, 48.21], [0.97, 17.32, 48.51], [2.78, 9.92, 47.37], [3.84, 11.58, 47.46], [2.32, 13.47, 47.42], [4.05, 15.09, 46.83], [2.34, 16.72, 46.64], [1.17, 9.75, 46.26], [5.07, 11.4, 45.79], [1.09, 13.03, 45.45], [5.03, 14.68, 45.07], [1.23, 16.18, 44.61], [2.46, 9.24, 44.39], [4.05, 10.89, 44.03], [2.43, 12.5, 43.64], [3.78, 14.4, 43.48], [2.49, 15.9, 42.97], [3.59, 17.57, 42.62], [5.05, 10.41, 42.26], [1.23, 11.91, 41.75], [4.98, 13.8, 41.57], [1.49, 15.43, 41.2], [4.98, 17.05, 40.82], [3.78, 10.1, 40.65], [2.49, 11.6, 40.14], [3.59, 13.28, 39.79], [2.5, 14.95, 39.43], [3.78, 16.45, 38.92], [4.98, 9.51, 38.74], [1.49, 11.13, 38.37], [4.98, 12.76, 37.99], [1.23, 14.64, 37.82], [5.05, 16.14, 37.31], [3.59, 8.98, 36.95], [2.5, 10.66, 36.6], [3.78, 12.16, 36.09], [2.43, 14.05, 35.91], [4.04, 15.67, 35.54], [2.45, 17.31, 35.21], [1.24, 10.36, 34.97], [5.05, 11.86, 34.54], [1.06, 13.53, 34.11], [5.08, 15.2, 33.7], [1.3, 16.72, 33.31], [2.26, 9.91, 32.85], [4.15, 11.37, 32.77], [2.42, 12.96, 32.28], [3.82, 14.88, 32.02], [2.57, 16.5, 31.65], [0.97, 9.14, 31.05], [0.62, 10.98, 31.6], [1.31, 12.25, 30.27], [0.03, 14.36, 30.02], [1.58, 16.21, 29.93], [0.97, 1.01, 30.14]], "relaxed_positions_A": [[2.55, 2.95, 6.67], [1.77, 5.13, 6.65], [3.33, 0.76, 6.66], [0.0, 17.67, 8.0], [4.28, 3.68, 7.94], [0.83, 2.2, 7.94], [2.55, 2.95, 9.42], [1.73, 5.14, 9.4], [3.37, 0.75, 9.4], [0.0, 0.0, 10.83], [4.28, 3.68, 10.84], [0.83, 2.21, 10.84], [2.55, 2.95, 12.27], [1.72, 5.15, 12.27], [3.38, 0.74, 12.27], [0.0, 0.0, 13.72], [4.28, 3.69, 13.72], [0.83, 2.2, 13.72], [2.55, 2.95, 15.16], [1.72, 5.15, 15.16], [3.38, 0.74, 15.16], [0.0, 0.0, 16.61], [4.28, 3.69, 16.61], [0.83, 2.2, 16.61], [2.55, 2.95, 18.05], [1.72, 5.15, 18.05], [3.38, 0.74, 18.05], [0.0, 0.0, 19.5], [4.28, 3.69, 19.5], [0.83, 2.2, 19.5], [2.55, 2.95, 20.94], [1.72, 5.15, 20.94], [3.38, 0.74, 20.94], [0.0, 0.0, 22.39], [4.28, 3.69, 22.39], [0.83, 2.2, 22.39], [2.56, 2.94, 23.85], [1.72, 5.14, 23.86], [3.39, 0.75, 23.85], [-0.0, -0.0, 25.28], [4.28, 3.68, 25.32], [0.85, 2.2, 25.32], [2.59, 2.92, 26.77], [1.73, 5.13, 26.88], [3.43, 0.72, 26.82], [0.03, 17.56, 28.14], [4.34, 3.69, 28.27], [0.9, 2.13, 28.26], [2.55, 8.84, 6.67], [1.77, 11.02, 6.65], [3.33, 6.65, 6.66], [0.0, 5.89, 8.0], [4.28, 9.58, 7.94], [0.83, 8.09, 7.94], [2.55, 8.84, 9.42], [1.73, 11.04, 9.4], [3.37, 6.64, 9.4], [0.0, 5.89, 10.83], [4.28, 9.57, 10.84], [0.83, 8.1, 10.84], [2.55, 8.84, 12.27], [1.72, 11.04, 12.27], [3.38, 6.64, 12.27], [0.0, 5.89, 13.72], [4.28, 9.58, 13.72], [0.83, 8.09, 13.72], [2.55, 8.84, 15.16], [1.72, 11.04, 15.16], [3.38, 6.64, 15.16], [0.0, 5.89, 16.61], [4.28, 9.58, 16.61], [0.83, 8.09, 16.61], [2.55, 8.84, 18.05], [1.72, 11.04, 18.05], [3.38, 6.64, 18.05], [0.0, 5.89, 19.5], [4.28, 9.58, 19.5], [0.83, 8.09, 19.5], [2.55, 8.84, 20.94], [1.72, 11.04, 20.94], [3.38, 6.64, 20.94], [0.0, 5.89, 22.39], [4.28, 9.58, 22.39], [0.83, 8.09, 22.39], [2.55, 8.84, 23.84], [1.72, 11.03, 23.83], [3.39, 6.62, 23.86], [0.0, 5.88, 25.27], [4.27, 9.58, 25.26], [0.83, 8.08, 25.24], [2.54, 8.87, 26.72], [1.67, 11.06, 26.77], [3.4, 6.63, 26.77], [0.04, 5.99, 28.13], [4.26, 9.66, 28.2], [0.75, 8.11, 27.99], [2.55, 14.73, 6.67], [1.77, 16.91, 6.65], [3.33, 12.54, 6.66], [0.0, 11.78, 8.0], [4.28, 15.47, 7.94], [0.83, 13.99, 7.94], [2.55, 14.73, 9.42], [1.73, 16.93, 9.4], [3.37, 12.53, 9.4], [0.0, 11.78, 10.83], [4.28, 15.46, 10.84], [0.83, 13.99, 10.84], [2.55, 14.73, 12.27], [1.72, 16.93, 12.27], [3.38, 12.53, 12.27], [0.0, 11.78, 13.72], [4.28, 15.47, 13.72], [0.83, 13.98, 13.72], [2.55, 14.73, 15.16], [1.72, 16.93, 15.16], [3.38, 12.53, 15.16], [0.0, 11.78, 16.61], [4.28, 15.47, 16.61], [0.83, 13.98, 16.61], [2.55, 14.73, 18.05], [1.72, 16.93, 18.05], [3.38, 12.53, 18.05], [0.0, 11.78, 19.5], [4.28, 15.47, 19.5], [0.83, 13.98, 19.5], [2.55, 14.73, 20.94], [1.72, 16.93, 20.94], [3.38, 12.53, 20.94], [0.0, 11.78, 22.39], [4.28, 15.47, 22.39], [0.83, 13.98, 22.39], [2.54, 14.73, 23.8], [1.72, 16.94, 23.83], [3.37, 12.53, 23.81], [5.09, 11.78, 25.25], [4.26, 15.48, 25.24], [0.8, 13.98, 25.19], [2.54, 14.71, 26.62], [1.7, 16.92, 26.74], [3.38, 12.53, 26.73], [0.01, 11.86, 28.12], [4.2, 15.39, 28.14], [0.73, 14.05, 27.85], [3.7, 5.29, 49.39], [2.94, 6.58, 48.25], [3.52, 8.48, 48.55], [0.22, 1.08, 47.41], [1.29, 2.74, 47.5], [4.87, 4.64, 47.46], [1.49, 6.25, 46.87], [4.89, 7.88, 46.68], [3.72, 0.91, 46.3], [2.52, 2.56, 45.83], [3.64, 4.19, 45.49], [2.48, 5.84, 45.11], [3.78, 7.35, 44.65], [5.01, 0.4, 44.43], [1.5, 2.05, 44.07], [4.98, 3.66, 43.68], [1.23, 5.56, 43.52], [5.05, 7.06, 43.01], [1.04, 8.73, 42.66], [2.5, 1.57, 42.3], [3.78, 3.07, 41.79], [2.43, 4.96, 41.61], [4.04, 6.59, 41.24], [2.42, 8.21, 40.86], [1.23, 1.26, 40.69], [5.05, 2.76, 40.18], [1.04, 4.44, 39.82], [5.05, 6.11, 39.47], [1.23, 7.62, 38.96], [2.43, 0.67, 38.78], [4.04, 2.29, 38.41], [2.42, 3.92, 38.03], [3.78, 5.8, 37.86], [2.5, 7.3, 37.35], [1.04, 0.14, 36.99], [5.05, 1.82, 36.64], [1.23, 3.32, 36.13], [4.98, 5.21, 35.95], [1.49, 6.84, 35.58], [4.99, 8.47, 35.2], [3.78, 1.54, 35.01], [2.5, 3.07, 34.53], [3.61, 4.73, 34.13], [2.47, 6.4, 33.79], [3.68, 8.01, 33.34], [5.01, 0.94, 33.09], [1.47, 2.61, 32.79], [4.87, 4.13, 32.22], [1.15, 6.07, 32.24], [4.94, 7.54, 31.79], [3.71, 0.54, 31.22], [2.42, 2.1, 31.05], [3.43, 3.71, 30.43], [1.91, 5.58, 29.94], [3.94, 6.88, 30.14], [2.55, 8.6, 29.3], [1.15, 14.12, 49.39], [0.39, 15.41, 48.25], [0.97, 17.32, 48.55], [2.78, 9.92, 47.41], [3.84, 11.58, 47.5], [2.32, 13.47, 47.46], [4.05, 15.08, 46.87], [2.34, 16.72, 46.68], [1.17, 9.75, 46.3], [5.07, 11.39, 45.83], [1.09, 13.03, 45.49], [5.03, 14.68, 45.11], [1.23, 16.18, 44.65], [2.46, 9.24, 44.43], [4.05, 10.89, 44.07], [2.43, 12.5, 43.68], [3.78, 14.39, 43.52], [2.5, 15.89, 43.01], [3.59, 17.57, 42.66], [5.05, 10.41, 42.3], [1.23, 11.91, 41.79], [4.98, 13.8, 41.61], [1.49, 15.43, 41.24], [4.98, 17.05, 40.86], [3.78, 10.1, 40.69], [2.5, 11.6, 40.18], [3.59, 13.28, 39.82], [2.5, 14.95, 39.47], [3.78, 16.45, 38.96], [4.98, 9.51, 38.78], [1.49, 11.13, 38.41], [4.98, 12.76, 38.03], [1.23, 14.64, 37.86], [5.05, 16.14, 37.35], [3.59, 8.98, 36.99], [2.5, 10.65, 36.64], [3.78, 12.16, 36.13], [2.43, 14.05, 35.95], [4.04, 15.67, 35.58], [2.46, 17.32, 35.25], [1.24, 10.36, 35.0], [5.04, 11.88, 34.56], [1.06, 13.55, 34.13], [5.08, 15.24, 33.74], [1.3, 16.76, 33.35], [2.25, 9.92, 32.88], [4.14, 11.39, 32.79], [2.43, 13.04, 32.28], [3.82, 14.95, 32.06], [2.55, 16.55, 31.67], [0.99, 9.13, 31.1], [0.63, 10.96, 31.65], [1.28, 12.24, 30.3], [0.01, 14.33, 30.08], [1.55, 16.22, 29.97], [0.9, 1.12, 30.21]], "largest_force_eV_per_A": 0.044}, "notes_on_the_results": {"warnings": ["Alone, the slab of RuP₂ has states deep in its gap, as a face that isn't fully reconstructed does. Its bare levels, the dipole and the work may therefore be far from a real surface's, and so may the line-up where the crystals hardly bond.", "In the slab of CuBSe₂, the elements' potentials have shifted from the bulk's by amounts that differ by 0.37 eV, and their mean places its edges.", "The joined cell has next to no gap in r²SCAN, so the offsets depend on how the states there are filled.", "The joined cell has rearranged, moving an atom of Cu in CuBSe₂ by 1.8 Å, and another search could end elsewhere."]}, "run_times": ["structure search with the learned potential PET-MAD and D3 (256 atoms): 638 s on 16 vCPUs (AMD EPYC).", "r²SCAN+rVV10 potentials and edges of a bulk crystal in our DFT code, 2 runs (6 to 8 atoms): 6 to 9 s each on 16 vCPUs (AMD EPYC).", "HSE06 band edges of a bulk crystal in our DFT code, 2 runs (6 to 8 atoms): 5 to 15 s each on 16 vCPUs (AMD EPYC).", "r²SCAN+rVV10 relaxation of a slab in our DFT code, 7 runs (112 to 256 atoms): 372 to 4,955 s each on 16 vCPUs (Intel Xeon).", "r²SCAN+rVV10 single point of a slab in our DFT code, 5 runs (112 to 256 atoms): 124 to 1,006 s each on 16 vCPUs (AMD EPYC, Intel Xeon)."]}